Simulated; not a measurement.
{"formula": "Sn3O4", "space_group": "P4_2/mbc", "property": "infrared spectrum", "method": {"name": "r²SCAN, from the harmonic vibrations at Γ and the Born charges", "program": "dft", "known_error": "In our tests of r²SCAN on 200 measured infrared and Raman lines of 41 crystals, half of the frequencies were within 1.6% and nine in ten within 7%, soft ones worst, but no intensity was compared with a measurement."}, "notes": ["By symmetry, the optical modes are 5A1g + 7B1g + 5B2g + 9Eg, seen in Raman spectra alone; 4A2u + 12Eu, seen in infrared spectra alone; and 3A1u + 7A2g + 5B1u + 3B2u, seen in neither.", "Only a few kinds of bond are examined in naming a mode's motion, so it may also stretch others.", "The lines are at their harmonic, transverse frequencies. Stability away from Γ wasn't calculated. Intensities are areas, averaged over directions and for a mole of the formula as it's written. A relative one has the largest as 100, and is null where symmetry forbids the line. Brackets give the direction of the field that is absorbed. Only the main shares of the kinetic energy are given.", "The values leave out spin–orbit coupling.", "The remaining notes are on the crystal's structure and ground state.", "The gap in r²SCAN is typically 20 to 30% too narrow, by our tests."], "caution": "Some of these results are doubtful; see the notes after them.", "structure": {"cell": {"a": 8.678, "c": 6.222}, "sites": [["Sn", "4d", 0, 0.5, 0.25], ["Sn", "8h", 0.1482, 0.1657, 0], ["O", "8g", 0.3314, 0.8314, 0.25], ["O", "8h", 0.1002, 0.6246, 0]], "relaxed_in": "r²SCAN", "starting_structure": "a guess, made by putting other elements into another crystal's structure, and relaxing or resizing it with learned potentials"}, "values": {"infrared_active_lines": 16, "strongest_line_cm-1": 431, "its_intensity_km_per_mol": 1749, "total_intensity_km_per_mol": 5837, "highest_polar_longitudinal_frequency_cm-1": 603, "lines": [{"frequency_cm-1": 53, "symmetry": "Eg", "relative_intensity": null, "raman_active": true, "kinetic_energy": "Sn 90%"}, {"frequency_cm-1": 59, "symmetry": "B1u", "relative_intensity": null, "raman_active": false, "kinetic_energy": "Sn 90%"}, {"frequency_cm-1": 74, "symmetry": "B1g", "relative_intensity": null, "raman_active": true, "kinetic_energy": "Sn 81%, O 19%"}, {"frequency_cm-1": 82, "symmetry": "Eu (⊥ c)", "relative_intensity": 0, "raman_active": false, "kinetic_energy": "Sn 89%"}, {"frequency_cm-1": 90, "symmetry": "A2g", "relative_intensity": null, "raman_active": false, "kinetic_energy": "Sn 91%"}, {"frequency_cm-1": 90, "symmetry": "Eu (⊥ c)", "relative_intensity": 3, "raman_active": false, "kinetic_energy": "Sn 92%"}, {"frequency_cm-1": 99, "symmetry": "Eg", "relative_intensity": null, "raman_active": true, "kinetic_energy": "Sn 91%"}, {"frequency_cm-1": 104, "symmetry": "B1u", "relative_intensity": null, "raman_active": false, "kinetic_energy": "Sn 87%"}, {"frequency_cm-1": 106, "symmetry": "A2u (∥ c)", "relative_intensity": 0, "raman_active": false, "kinetic_energy": "Sn 84%, O 16%"}, {"frequency_cm-1": 108, "symmetry": "B1g", "relative_intensity": null, "raman_active": true, "kinetic_energy": "Sn 99%"}, {"frequency_cm-1": 112, "symmetry": "A2g", "relative_intensity": null, "raman_active": false, "kinetic_energy": "Sn 87%"}, {"frequency_cm-1": 114, "symmetry": "A1g", "relative_intensity": null, "raman_active": true, "kinetic_energy": "Sn 99%"}, {"frequency_cm-1": 123, "symmetry": "B2g", "relative_intensity": null, "raman_active": true, "kinetic_energy": "Sn 92%"}, {"frequency_cm-1": 125, "symmetry": "Eu (⊥ c)", "relative_intensity": 1, "raman_active": false, "kinetic_energy": "Sn 97%"}, {"frequency_cm-1": 136, "symmetry": "Eg", "relative_intensity": null, "raman_active": true, "kinetic_energy": "Sn 72%, O 28%"}, {"frequency_cm-1": 158, "symmetry": "Eu (⊥ c)", "relative_intensity": 0, "raman_active": false, "kinetic_energy": "Sn 66%, O 34%"}, {"frequency_cm-1": 161, "symmetry": "B2u", "relative_intensity": null, "raman_active": false, "kinetic_energy": "Sn 99%"}, {"frequency_cm-1": 162, "symmetry": "A1u", "relative_intensity": null, "raman_active": false, "kinetic_energy": "Sn 99%"}, {"frequency_cm-1": 169, "symmetry": "A1g", "relative_intensity": null, "raman_active": true, "kinetic_energy": "Sn 91%"}, {"frequency_cm-1": 173, "symmetry": "B1u", "relative_intensity": null, "raman_active": false, "kinetic_energy": "O 98%"}, {"frequency_cm-1": 179, "symmetry": "B2g", "relative_intensity": null, "raman_active": true, "kinetic_energy": "Sn 96%"}, {"frequency_cm-1": 180, "symmetry": "Eg", "relative_intensity": null, "raman_active": true, "kinetic_energy": "O 68%, Sn 32%"}, {"frequency_cm-1": 187, "symmetry": "A2u (∥ c)", "relative_intensity": 5, "raman_active": false, "kinetic_energy": "O 89%"}, {"frequency_cm-1": 202, "symmetry": "Eu (⊥ c)", "relative_intensity": 25, "raman_active": false, "kinetic_energy": "Sn 78%, O 22%"}, {"frequency_cm-1": 213, "symmetry": "A2g", "relative_intensity": null, "raman_active": false, "kinetic_energy": "O 76%, Sn 24%"}, {"frequency_cm-1": 215, "symmetry": "Eg", "relative_intensity": null, "raman_active": true, "kinetic_energy": "Sn 97%"}, {"frequency_cm-1": 223, "symmetry": "B1g", "relative_intensity": null, "raman_active": true, "kinetic_energy": "O 68%, Sn 32%"}, {"frequency_cm-1": 264, "symmetry": "A1g", "relative_intensity": null, "raman_active": true, "kinetic_energy": "O 91%"}, {"frequency_cm-1": 265, "symmetry": "Eu (⊥ c)", "relative_intensity": 1, "raman_active": false, "kinetic_energy": "O 76%, Sn 24%"}, {"frequency_cm-1": 289, "symmetry": "B1g", "relative_intensity": null, "raman_active": true, "kinetic_energy": "O 98%"}, {"frequency_cm-1": 310, "symmetry": "B1g", "relative_intensity": null, "raman_active": true, "kinetic_energy": "Sn 76%, O 24%"}, {"frequency_cm-1": 316, "symmetry": "Eu (⊥ c)", "relative_intensity": 38, "raman_active": false, "kinetic_energy": "O 85%"}, {"frequency_cm-1": 319, "symmetry": "A2g", "relative_intensity": null, "raman_active": false, "kinetic_energy": "Sn 82%, O 18%"}, {"frequency_cm-1": 333, "symmetry": "B2g", "relative_intensity": null, "raman_active": true, "kinetic_energy": "O 92%"}, {"frequency_cm-1": 348, "symmetry": "Eu (⊥ c)", "relative_intensity": 33, "raman_active": false, "kinetic_energy": "O 74%, Sn 26%"}, {"frequency_cm-1": 349, "symmetry": "A2g", "relative_intensity": null, "raman_active": false, "kinetic_energy": "O 95%"}, {"frequency_cm-1": 397, "symmetry": "Eg", "relative_intensity": null, "raman_active": true, "kinetic_energy": "O 100%", "motion": "stretches Sn–O"}, {"frequency_cm-1": 406, "symmetry": "A1u", "relative_intensity": null, "raman_active": false, "kinetic_energy": "O 99%", "motion": "stretches Sn–O"}, {"frequency_cm-1": 420, "symmetry": "Eu (⊥ c)", "relative_intensity": 6, "raman_active": false, "kinetic_energy": "O 99%", "motion": "stretches Sn–O"}, {"frequency_cm-1": 421, "symmetry": "B1u", "relative_intensity": null, "raman_active": false, "kinetic_energy": "O 85%", "motion": "stretches Sn–O"}, {"frequency_cm-1": 431, "symmetry": "A2u (∥ c)", "relative_intensity": 100, "raman_active": false, "kinetic_energy": "O 85%", "motion": "stretches Sn–O"}, {"frequency_cm-1": 442, "symmetry": "B2u", "relative_intensity": null, "raman_active": false, "kinetic_energy": "O 100%", "motion": "stretches Sn–O"}, {"frequency_cm-1": 445, "symmetry": "Eg", "relative_intensity": null, "raman_active": true, "kinetic_energy": "O 93%", "motion": "stretches Sn–O"}, {"frequency_cm-1": 456, "symmetry": "A1g", "relative_intensity": null, "raman_active": true, "kinetic_energy": "O 99%", "motion": "stretches Sn–O"}, {"frequency_cm-1": 471, "symmetry": "Eu (⊥ c)", "relative_intensity": 91, "raman_active": false, "kinetic_energy": "O 85%", "motion": "stretches Sn–O"}, {"frequency_cm-1": 481, "symmetry": "A2u (∥ c)", "relative_intensity": 10, "raman_active": false, "kinetic_energy": "O 94%", "motion": "stretches Sn–O"}, {"frequency_cm-1": 489, "symmetry": "B1u", "relative_intensity": null, "raman_active": false, "kinetic_energy": "O 94%", "motion": "stretches Sn–O"}, {"frequency_cm-1": 500, "symmetry": "Eg", "relative_intensity": null, "raman_active": true, "kinetic_energy": "O 93%", "motion": "stretches Sn–O"}, {"frequency_cm-1": 503, "symmetry": "A2g", "relative_intensity": null, "raman_active": false, "kinetic_energy": "O 92%", "motion": "stretches Sn–O"}, {"frequency_cm-1": 523, "symmetry": "Eg", "relative_intensity": null, "raman_active": true, "kinetic_energy": "O 95%", "motion": "stretches Sn–O"}, {"frequency_cm-1": 525, "symmetry": "B2g", "relative_intensity": null, "raman_active": true, "kinetic_energy": "O 99%", "motion": "stretches Sn–O"}, {"frequency_cm-1": 543, "symmetry": "B1g", "relative_intensity": null, "raman_active": true, "kinetic_energy": "O 91%", "motion": "stretches Sn–O"}, {"frequency_cm-1": 546, "symmetry": "Eu (⊥ c)", "relative_intensity": 19, "raman_active": false, "kinetic_energy": "O 96%", "motion": "stretches Sn–O"}, {"frequency_cm-1": 552, "symmetry": "Eu (⊥ c)", "relative_intensity": 0, "raman_active": false, "kinetic_energy": "O 92%", "motion": "stretches Sn–O"}, {"frequency_cm-1": 563, "symmetry": "B1g", "relative_intensity": null, "raman_active": true, "kinetic_energy": "O 98%", "motion": "stretches Sn–O"}, {"frequency_cm-1": 574, "symmetry": "B2u", "relative_intensity": null, "raman_active": false, "kinetic_energy": "O 99%", "motion": "stretches Sn–O"}, {"frequency_cm-1": 585, "symmetry": "A1u", "relative_intensity": null, "raman_active": false, "kinetic_energy": "O 100%", "motion": "stretches Sn–O"}, {"frequency_cm-1": 611, "symmetry": "A2g", "relative_intensity": null, "raman_active": false, "kinetic_energy": "O 96%", "motion": "stretches Sn–O"}, {"frequency_cm-1": 616, "symmetry": "A1g", "relative_intensity": null, "raman_active": true, "kinetic_energy": "O 99%", "motion": "stretches Sn–O"}, {"frequency_cm-1": 621, "symmetry": "B2g", "relative_intensity": null, "raman_active": true, "kinetic_energy": "O 97%", "motion": "stretches Sn–O"}]}, "ground_state": {"method": "r²SCAN", "program": "dft", "energy_above_hull_meV_per_atom": 38, "magnetic_order": "none"}, "notes_on_the_results": {"notes": ["The second strongest line, at 471 cm⁻¹, is 91% as strong as the strongest, so a small error could make them change places.", "The Born charges, as means over directions and each element's atoms, are 3.25 for Sn and −2.44 for O. A line's dipole needn't follow from the mean Born charges, since their principal values run from 2.49 to 4.43 for Sn and from −3.78 to −1.10 for O."]}, "run_times": {"this_property": ["r²SCAN DFPT Γ-point phonons, permittivity and Born charges with their ground state (28 atoms, 45 k-points, further k-points of its own for the field's response): 2.0 min on 16 vCPUs (AMD EPYC)."]}}